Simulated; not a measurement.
{"material": "amorphous Si₅₆Ta₂₉Sc₁₅ oxide", "family": "silicate, aluminate and oxynitride glasses", "design": {"Al": 0, "Mg": 0, "Sr": 0, "La": 0, "Y": 0, "Sc": 15, "Ta": 29, "Ti": 0, "nitrogen": 0}, "nominal_atomic_percent": {"Si": 18.24, "Ta": 9.45, "Sc": 4.89, "O": 67.43}, "method": "One small cell of this glass, which a learned potential quenched from the melt. r²SCAN in the DFT code relaxed the atoms without spin, in a cell whose volume the potential had set, and HSE06 was run on the result. A gap lies between a cell's highest filled and lowest empty levels at Γ, so tail and defect states count. The formation energy is from the elements' crystals and O₂ and N₂ molecules, with no correction. The quench is many orders of magnitude faster than any real melt's, and the glass has no hydrogen or pores, so a deposited film may be denser or lighter. This composition may crystallise or unmix when it is really melted.", "check_against_measurements": "None of these values has been checked against measurements.", "atoms_in_the_cell": {"O": 56, "Sc": 4, "Si": 15, "Ta": 8}, "shows_crystalline_order": false, "formation_energy_ev_per_atom": -3.009, "r2scan_gap_ev": 3.943, "hse06_gap_ev": 5.041, "relaxation": {"converged": true, "steps": 9, "energy_change_ev": -0.29, "largest_force_left_ev_per_angstrom": 0.042}, "structure_from_the_learned_potential": {"cubic_cell_side_angstrom": 10.793, "positions_angstrom": {"O": [[7.846, 9.718, 2.138], [3.419, 4.085, 0.916], [0.828, 10.024, 0.323], [3.572, 9.462, 0.178], [5.026, 5.143, 9.89], [8.339, 4.523, 7.669], [4.465, 0.276, 9.076], [4.57, 2.569, 2.601], [5.76, 6.891, 3.963], [7.277, 3.069, 2.879], [7.217, 1.161, 6.685], [0.747, 1.54, 4.838], [7.436, 5.264, 10.119], [7.674, 2.023, 9.245], [9.395, 10.456, 4.223], [6.185, 0.614, 3.125], [8.666, 9.589, 7.134], [1.189, 3.951, 6.38], [10.031, 3.151, 2.815], [1.689, 6.646, 6.741], [7.069, 10.011, 8.972], [9.964, 1.206, 1.038], [5.985, 6.64, 1.202], [0.666, 9.571, 6.185], [9.659, 3.859, 10.52], [8.704, 5.346, 2.721], [5.834, 10.75, 0.591], [2.769, 6.249, 0.001], [5.771, 2.498, 4.908], [0.785, 4.742, 1.134], [7.54, 5.952, 5.533], [1.201, 7.293, 1.779], [3.307, 9.459, 7.306], [4.615, 0.773, 6.501], [2.712, 3.987, 9.125], [3.664, 1.407, 0.44], [0.567, 5.575, 3.477], [1.771, 2.405, 2.0], [3.694, 6.893, 2.451], [2.712, 4.395, 3.526], [8.827, 3.801, 4.989], [5.537, 3.102, 7.436], [0.186, 5.154, 8.483], [8.79, 7.127, 8.533], [6.266, 7.52, 9.446], [5.379, 8.944, 2.453], [9.746, 0.044, 9.421], [2.298, 1.111, 7.739], [9.874, 1.321, 7.121], [10.079, 5.788, 6.118], [0.77, 1.885, 10.115], [1.263, 8.311, 9.015], [9.754, 6.54, 0.297], [9.715, 8.103, 2.928], [7.731, 8.47, 4.497], [6.323, 7.909, 6.563]], "Sc": [[1.047, 3.53, 4.237], [6.768, 3.687, 8.791], [1.44, 2.759, 8.28], [1.948, 8.405, 0.178]], "Si": [[3.343, 2.526, 1.544], [4.358, 0.022, 10.672], [5.958, 2.196, 3.354], [10.751, 0.435, 10.595], [3.418, 4.893, 10.224], [3.662, 0.254, 7.68], [6.151, 6.261, 10.419], [5.794, 1.894, 6.402], [0.642, 5.39, 6.916], [6.811, 7.317, 5.112], [6.3, 10.213, 2.041], [8.668, 9.228, 3.44], [5.227, 7.347, 2.493], [8.66, 4.981, 6.129], [8.63, 3.841, 3.348]], "Ta": [[10.234, 6.47, 2.19], [1.719, 8.468, 7.299], [8.276, 0.558, 8.247], [0.016, 2.941, 0.959], [7.446, 8.404, 8.049], [9.367, 5.551, 9.546], [2.302, 5.606, 2.161], [10.46, 0.331, 5.648]]}}, "structure_relaxed_by_dft": {"cubic_cell_side_angstrom": 10.793, "positions_angstrom": {"O": [[7.845, 9.751, 2.073], [3.384, 4.092, 0.959], [0.782, 10.049, 0.31], [3.527, 9.475, 0.142], [5.035, 5.11, 9.947], [8.367, 4.5, 7.668], [4.471, 0.336, 9.091], [4.56, 2.513, 2.587], [5.854, 6.874, 3.95], [7.243, 3.076, 2.877], [7.123, 1.039, 6.671], [0.836, 1.551, 4.822], [7.472, 5.26, 10.14], [7.676, 1.973, 9.16], [9.465, 10.467, 4.124], [6.204, 0.602, 3.15], [8.663, 9.465, 7.129], [1.229, 3.936, 6.427], [10.008, 3.12, 2.864], [1.717, 6.63, 6.762], [7.049, 9.981, 8.953], [9.926, 1.209, 1.031], [6.021, 6.648, 1.199], [0.706, 9.57, 6.208], [9.653, 3.861, 10.556], [8.763, 5.33, 2.72], [5.777, 0.0, 0.616], [2.75, 6.261, 0.016], [5.742, 2.496, 4.914], [0.754, 4.757, 1.224], [7.64, 6.105, 5.621], [1.221, 7.319, 1.804], [3.328, 9.438, 7.387], [4.528, 0.801, 6.49], [2.764, 3.986, 9.161], [3.574, 1.408, 0.45], [0.633, 5.615, 3.5], [1.734, 2.407, 2.021], [3.761, 6.815, 2.51], [2.72, 4.366, 3.51], [8.716, 3.843, 4.996], [5.583, 3.079, 7.445], [0.208, 5.17, 8.511], [8.771, 7.103, 8.581], [6.23, 7.454, 9.402], [5.385, 8.943, 2.441], [9.753, 0.108, 9.35], [2.254, 1.076, 7.788], [9.783, 1.221, 6.927], [10.128, 5.747, 6.12], [0.756, 1.924, 10.146], [1.185, 8.343, 8.977], [9.85, 6.577, 0.265], [9.668, 8.088, 2.875], [7.721, 8.576, 4.472], [6.262, 8.009, 6.524]], "Sc": [[1.094, 3.539, 4.196], [6.821, 3.647, 8.78], [1.505, 2.769, 8.333], [1.885, 8.448, 0.159]], "Si": [[3.304, 2.525, 1.573], [4.311, 0.049, 10.683], [5.942, 2.182, 3.364], [10.708, 0.471, 10.58], [3.43, 4.903, 10.275], [3.643, 0.256, 7.711], [6.168, 6.238, 10.424], [5.761, 1.865, 6.402], [0.674, 5.371, 6.944], [6.835, 7.403, 5.12], [6.289, 10.227, 2.032], [8.669, 9.262, 3.376], [5.28, 7.333, 2.498], [8.676, 5.011, 6.147], [8.603, 3.831, 3.358]], "Ta": [[10.265, 6.461, 2.182], [1.746, 8.457, 7.301], [8.257, 0.493, 8.165], [10.784, 2.933, 0.982], [7.411, 8.382, 8.032], [9.378, 5.57, 9.56], [2.307, 5.631, 2.166], [10.546, 0.302, 5.545]]}}, "run_times": ["a learned potential's quench at 7 K/ps in LAMMPS, 4 melts to a run, 4 runs (396 to 402 atoms): 3,865 to 4,631 s each on 4 vCPUs (AMD EPYC).", "a learned potential's quench of 6 small cells in LAMMPS (83 atoms): 273 s on 4 vCPUs (AMD EPYC).", "r²SCAN relaxation, 6 runs (83 atoms): 52 to 81 s each on 16 vCPUs (AMD EPYC).", "r²SCAN single point, 6 runs (83 atoms): 6 to 9 s each on 16 vCPUs (AMD EPYC).", "HSE06 single point, 6 runs (83 atoms): 16 to 29 s each on 16 vCPUs (AMD EPYC)."]}